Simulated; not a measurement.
{"formula": "BaZrZn4", "space_group": "P6/mmm", "property": "Bader charges", "method": {"name": "r²SCAN, with Bader's analysis of the density", "program": "our DFT code", "known_error": "In our tests on over 100 crystals, our DFT code's and VASP's mean charges of an element differed by 0.01 e in the median, and by about 0.3 e at most, in perchlorates, where our DFT code's match a calculation with all the electrons."}, "notes": ["A Bader charge is not an oxidation state: in a salt it's usually smaller, and in an alloy it also counts how the atoms share the space.", "Our own script averages the atoms' charges, and gives any maximum of the density on a bond between two like atoms of a non-metal or metalloid to those atoms.", "Electrons between the atoms, as in an electride, count as an atom's unless the density has a maximum there."], "structure": {"cell": {"a": 4.402, "c": 7.937}, "sites": [["Ba", "1a", 0, 0, 0], ["Zr", "1b", 0, 0, 0.5], ["Zn", "4h", "1/3", "2/3", 0.325]], "relaxed_in": "r²SCAN", "starting_structure": "a guess, made by putting other elements into a known structure and scaling its cell"}, "values": {"mean_charges_e": {"Ba": 1.22, "Zr": 1.41, "Zn": -0.66}, "mean_basin_volumes_Å3": {"Ba": 30.9, "Zr": 15.9, "Zn": 21.6}}, "ground_state": {"method": "r²SCAN", "program": "our DFT code", "energy_above_hull_meV_per_atom": 0, "magnetic_order": "none"}, "run_times": {"this_property": ["Our DFT code, r²SCAN single point with Bader charges (6 atoms, 847 k-points): 12 s on 4 vCPUs (AMD EPYC)."]}}